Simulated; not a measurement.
{"subject": "a clean grain boundary", "material": "CuAl2 (θ phase)", "boundary": "(201)[010] symmetric tilt boundary", "method": "Plane-wave PAW DFT in our DFT code, at 0 K, without vibrations or spin–orbit coupling. The cell is a periodic bicrystal of 120 atoms, with two equivalent boundaries about 13 Å apart. r²SCAN relaxed its atoms (to 0.01 eV/Å, from a shaken start in place of the program's test for saddles) and its third vector, with the other two held at r²SCAN's bulk lattice. The boundary's energy is the bicrystal's excess over the perfect crystal, on the same k-points in the plane. The work of separation is the energy to part one boundary into two faces in the same repeat, so it has no plastic work and no larger reconstruction. The faces are as the cut leaves them, and may keep part of the boundary. r²SCAN relaxed the faces on a coarser mesh, and their energy is on the bicrystal's. The values in PBEsol and RPBE are single points on r²SCAN's structures, scaled evenly to each method's own bulk volume. The bicrystal's mesh has 48 k-points, a Gaussian smearing of 0.15 eV is extrapolated to none, and the smooth cutoff's middle is 450 eV in r²SCAN, 450 eV in PBEsol and 450 eV in RPBE. The search for lower electronic states was on for these energies.", "search": "Potentials only proposed the structures. 628 trials, many with annealing, varied the grains' slide and the boundary's number of atoms, in repeats of up to 2 coincidence cells, at the crystal's own composition. Most ran on the learned potential NEP89, and the learned potential PET-MAD ranked the best. The first two searches, which were independent, ended on the same energy. r²SCAN relaxed 4 candidates, and this is the lowest that ended soundly, or the simplest within 0.003 J/m² plus 0.7% of it. The cut is the weakest that the potential found among 107 flat and wavy ones, with the two weakest compared in r²SCAN.", "lab_check": "Our energies of conducting compounds' boundaries have no lab check, as we found no usable measurement.", "our_tests": "These are of samples from all our crystals. Of 62 boundaries searched again, about three times as long and from other seeds, 4 fell by 3 to 5% in energy and no other by over 1%. In 30, grains 1.7 times as thick changed the energy by 1.3% on average (at most 6.5%), and the excess volume by 0.03 Å (10% of its mean). Relaxing 13 again, with no symmetry and the program's own tolerances and test for saddles, left 12 within 0.5%, while one grain of the other transformed. On six, VASP's r²SCAN was within 3% of our DFT code's in the work of separation, and in the energy within 4%, or 0.003 J/m² for a twin of 0.02.", "doubts": ["Its work of separation is an upper bound, as a larger repeat or a further search may find a weaker cut.", "Some of these results are doubtful; see the notes after them."], "geometry": {"relation": "The upper grain is the lower one turned by 180° about the boundary's normal.", "disorientation_deg": 64, "lower_grain's_directions": {"x": "[010]", "y": "[-102]"}, "r²SCAN_lattice_constants_A": [6.001, 6.001, 4.8], "in_series": ["symmetric tilt about [010], at 116° (the tilt angle, which is 0° on (001))", "twins by 180° about the boundary's normal"]}, "boundary_energy_J_m2": {"r²SCAN": 0.226, "PBEsol": 0.245, "RPBE": 0.201}, "work_of_separation_J_m2": {"r²SCAN": 2.42, "PBEsol": 2.61, "RPBE": 1.94}, "agreement": "The methods agree on the sign of the boundary's energy, and span 19% of r²SCAN's value. The methods agree on the sign of the work of separation, and span 28% of r²SCAN's value.", "r²SCAN_form": {"about": "A bond joins unlike atoms within 3.2 Å, so any between like atoms go uncounted. An atom is disturbed if its nearest shells, of twelve or more atoms, lie, as a root mean square, over a tenth of the shortest bond from their places in either grain. A hole's radius is the distance from its middle to the nearest nucleus. Counts are for one boundary.", "excess_volume_A3_per_A2": -0.03, "repeat_in_coincidence_cells": 1, "repeat's_area_A2": 67.9, "the_boundary's_plane_is": "a mirror", "disturbed_atoms_per_nm2": 32.4, "net_bonds_missing_per_nm2": 5.9, "bonds_cut_in_separation_per_nm2": 17.7, "shortest_distances_A": {"bicrystal": {"Al–Al": 2.65, "Al–Cu": 2.47, "Cu–Cu": 2.4}, "bulk": {"Al–Al": 2.7, "Al–Cu": 2.56, "Cu–Cu": 2.4}}, "roomiest_hole's_radius_A": {"bicrystal": 2.1, "bulk": 1.85}}, "r²SCAN_sites": {"about": "The 9 most disturbed of the boundary's unlike sites, and then the bulk's.", "columns": ["element", "height_over_the_boundary_A", "in_each_repeat", "bonds", "shortest_bond_A", "mean_bond_A", "voronoi_volume_A3", "bader_charge_e"], "rows": [["Al", 0.0, 2, 3, 2.47, 2.55, 15.6, 0.41], ["Cu", 0.0, 2, 8, 2.51, 2.56, 12.6, -2.15], ["Al", 0.0, 2, 5, 2.56, 2.63, 16.4, 1.23], ["Al", 1.33, 4, 3, 2.49, 2.53, 15.6, 0.68], ["Cu", 1.24, 4, 7, 2.47, 2.56, 12.4, -1.72], ["Al", 1.47, 4, 4, 2.49, 2.54, 15.3, 1.25], ["Cu", 2.52, 4, 8, 2.49, 2.55, 12.0, -2.26], ["Al", 2.79, 4, 4, 2.52, 2.53, 15.1, 1.19], ["Al", 2.33, 4, 4, 2.51, 2.55, 15.5, 1.07], ["Cu", "bulk", null, 8, 2.56, 2.56, 12.1, -2.12], ["Al", "bulk", null, 4, 2.56, 2.56, 15.6, 1.06]]}, "r²SCAN_other_forms": [{"repeat_in_coincidence_cells": 1, "boundary_energy_J_m2": 0.3, "excess_volume_A3_per_A2": -0.04}, {"repeat_in_coincidence_cells": 1, "boundary_energy_J_m2": 0.317, "excess_volume_A3_per_A2": -0.04}], "r²SCAN_structure": {"about": "The relaxed bicrystal, in Cartesian Å. One boundary lies at z = 12.69, and the other at about 0.", "cell": [[6.001, 0.0, 0.0], [0.0, 11.321, 0.0], [0.0, 0.0, 25.38]], "atoms": ["Al 5.24 8.23 0.00", "Al 0.76 2.57 0.00", "Al 5.45 11.27 0.00", "Al 0.55 5.61 0.00", "Cu 4.53 3.82 0.00", "Cu 1.47 9.48 0.00", "Cu 4.46 6.01 1.24", "Cu 1.54 0.35 1.24", "Al 2.37 7.52 1.33", "Al 3.63 1.86 1.33", "Al 3.48 10.12 1.47", "Al 2.52 4.46 1.47", "Al 5.47 3.87 2.33", "Al 0.53 9.53 2.33", "Cu 4.49 8.06 2.52", "Cu 1.51 2.40 2.52", "Al 5.58 0.81 2.79", "Al 0.42 6.47 2.79", "Al 3.55 5.95 3.63", "Al 2.45 0.29 3.63", "Cu 4.50 10.08 3.81", "Cu 1.51 4.41 3.81", "Al 3.54 2.90 4.00", "Al 2.46 8.56 4.00", "Al 5.44 7.99 4.91", "Al 0.56 2.33 4.91", "Cu 1.50 6.45 5.08", "Cu 4.51 0.79 5.08", "Al 0.54 10.59 5.24", "Al 5.46 4.93 5.24", "Al 2.45 4.35 6.18", "Al 3.55 10.01 6.18", "Cu 4.51 2.83 6.34", "Cu 1.49 8.49 6.34", "Al 2.45 1.31 6.51", "Al 3.55 6.97 6.51", "Al 0.54 6.39 7.45", "Al 5.46 0.73 7.45", "Cu 1.50 10.53 7.61", "Cu 4.51 4.87 7.61", "Al 5.44 8.99 7.78", "Al 0.56 3.33 7.78", "Al 2.46 8.42 8.69", "Al 3.54 2.76 8.69", "Cu 4.50 6.91 8.88", "Cu 1.51 1.25 8.88", "Al 3.55 11.03 9.06", "Al 2.45 5.37 9.06", "Al 0.42 10.52 9.90", "Al 5.58 4.85 9.90", "Cu 1.51 3.26 10.17", "Cu 4.49 8.92 10.17", "Al 0.53 7.45 10.36", "Al 5.47 1.79 10.36", "Al 2.52 1.20 11.22", "Al 3.48 6.86 11.22", "Al 3.63 3.80 11.36", "Al 2.37 9.46 11.36", "Cu 1.54 5.31 11.45", "Cu 4.46 10.97 11.45", "Al 0.76 3.09 12.69", "Al 5.24 8.75 12.69", "Al 0.55 0.05 12.69", "Al 5.45 5.71 12.69", "Cu 1.47 7.50 12.69", "Cu 4.53 1.84 12.69", "Cu 1.54 5.31 13.93", "Cu 4.46 10.97 13.93", "Al 3.63 3.80 14.02", "Al 2.37 9.46 14.02", "Al 2.52 1.20 14.16", "Al 3.48 6.86 14.16", "Al 0.53 7.45 15.02", "Al 5.47 1.79 15.02", "Cu 1.51 3.26 15.21", "Cu 4.49 8.92 15.21", "Al 0.42 10.52 15.48", "Al 5.58 4.85 15.48", "Al 2.45 5.37 16.32", "Al 3.55 11.03 16.32", "Cu 1.51 1.25 16.50", "Cu 4.50 6.91 16.50", "Al 2.46 8.42 16.69", "Al 3.54 2.76 16.69", "Al 0.56 3.33 17.60", "Al 5.44 8.99 17.60", "Cu 4.51 4.87 17.77", "Cu 1.50 10.53 17.77", "Al 5.46 0.73 17.93", "Al 0.54 6.39 17.93", "Al 3.55 6.97 18.87", "Al 2.45 1.31 18.87", "Cu 1.49 8.49 19.03", "Cu 4.51 2.83 19.03", "Al 3.55 10.01 19.20", "Al 2.45 4.35 19.20", "Al 5.46 4.93 20.14", "Al 0.54 10.59 20.14", "Cu 4.51 0.79 20.30", "Cu 1.50 6.45 20.30", "Al 0.56 2.33 20.47", "Al 5.44 7.99 20.47", "Al 3.54 2.90 21.38", "Al 2.46 8.56 21.38", "Cu 1.51 4.41 21.57", "Cu 4.50 10.08 21.57", "Al 2.45 0.29 21.75", "Al 3.55 5.95 21.75", "Al 5.58 0.81 22.59", "Al 0.42 6.47 22.59", "Cu 4.49 8.06 22.86", "Cu 1.51 2.40 22.86", "Al 5.47 3.87 23.05", "Al 0.53 9.53 23.05", "Al 3.48 10.12 23.91", "Al 2.52 4.46 23.91", "Al 2.37 7.52 24.05", "Al 3.63 1.86 24.05", "Cu 4.46 6.01 24.14", "Cu 1.54 0.35 24.14"]}, "notes_on_the_results": {"doubts": ["So small an energy is sensitive to the k-points. "]}, "run_times": ["search for the boundary's low forms, on the learned potential NEP89 (in LAMMPS) and the learned potential PET-MAD, 2 runs: 667 to 830 s each on 16 vCPUs (AMD EPYC).", "r²SCAN relaxation of the bulk, in our DFT code (6 atoms): 121 s on 16 vCPUs (AMD EPYC).", "r²SCAN relaxation of one form of the boundary, with single points of it and of the perfect crystal, in our DFT code, 4 runs (120 atoms): 357 to 431 s each on 16 vCPUs (AMD EPYC, Intel Xeon).", "r²SCAN single points of the bicrystal and the perfect crystal, in our DFT code, 3 runs (120 atoms): 375 to 1,817 s each on 32 vCPUs (AMD EPYC, Intel Xeon).", "search for the weakest cut, on the learned potential PET-MAD (120 atoms): 129 s on 16 vCPUs (AMD EPYC).", "r²SCAN relaxation and single point of the cleaved cell, in our DFT code, 2 runs (120 atoms): 432 to 538 s each on 32 vCPUs (AMD EPYC, Intel Xeon).", "PBEsol relaxation of the bulk, in our DFT code (6 atoms): 106 s on 16 vCPUs (AMD EPYC).", "PBEsol single points of the bicrystal and the perfect crystal, in our DFT code (120 atoms): 284 s on 16 vCPUs (AMD EPYC).", "PBEsol single point of the cleaved cell, in our DFT code (120 atoms): 232 s on 32 vCPUs (Intel Xeon).", "RPBE relaxation of the bulk, in our DFT code (6 atoms): 94 s on 16 vCPUs (AMD EPYC).", "RPBE single points of the bicrystal and the perfect crystal, in our DFT code (120 atoms): 371 s on 16 vCPUs (Intel Xeon).", "RPBE single point of the cleaved cell, in our DFT code (120 atoms): 300 s on 32 vCPUs (AMD EPYC)."]}